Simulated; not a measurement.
{"formula": "Sr6Ta2O11", "space_group": "P1", "property": "surface energy and band edges", "of": {"face": "(1 1 0)", "terminations": ["2 O, with TaO2 at 0.30 Å beneath it as cut", "SrO, with SrO2 at 0.30 Å beneath it as cut"]}, "method": {"name": "r²SCAN on a slab", "program": "dft"}, "notes": ["The cut breaks 17.4 Sr–O (2.39 to 2.78 Å) and 1.7 Ta–O (1.88 to 1.98 Å) bonds per nm², for the two new faces together.", "The slab's two sides differ, so its energy and stress are their means, and any pair of numbers is in the order of the terminations.", "The slab is bare and stoichiometric. A learned potential (PET-OMat) chose its cut.", "The values leave out spin–orbit coupling.", "The remaining notes are on the crystal's structure and ground state.", "In a wide-gap oxide of Ti, V, Nb, Ta, Mo or W, the gap in r²SCAN is typically 0 to 15% below the measured edge of absorption, by our tests."], "caution": "Some of these results are doubtful; see the notes after them.", "values": {"mean_surface_energy_J_per_m2": null, "ionisation_energy_eV": null, "electron_affinity_eV": null}, "structure": {"cell": {"a": 5.954, "b": 5.966, "c": 19.298, "alpha": 81.73, "beta": 82.44, "gamma": 60.07}, "sites": [["Sr", "1a", 0, 0, 0], ["Sr", "1a", 0.0256, 0.0806, 0.8167], ["Sr", "1a", 0.1771, 0.2619, 0.4031], ["Sr", "1a", 0.227, 0.3584, 0.2198], ["Sr", "1a", 0.3083, 0.3153, 0.031], ["Sr", "1a", 0.3883, 0.4431, 0.6894], ["Sr", "1a", 0.4731, 0.588, 0.5004], ["Sr", "1a", 0.5251, 0.634, 0.318], ["Sr", "1a", 0.6629, 0.7177, 0.9021], ["Sr", "1a", 0.6915, 0.7953, 0.7196], ["Sr", "1a", 0.8275, 0.8898, 0.53], ["Sr", "1a", 0.8763, 0.0434, 0.1891], ["Ta", "1a", 0.0281, 0.2448, 0.6099], ["Ta", "1a", 0.3413, 0.3997, 0.8602], ["Ta", "1a", 0.6735, 0.6795, 0.1099], ["Ta", "1a", 0.8482, 0.9567, 0.3596], ["O", "1a", 0.004, 0.6796, 0.1099], ["O", "1a", 0.0535, 0.5185, 0.796], ["O", "1a", 0.0815, 0.0699, 0.2971], ["O", "1a", 0.0965, 0.6712, 0.9241], ["O", "1a", 0.1481, 0.7036, 0.4169], ["O", "1a", 0.1602, 0.061, 0.5296], ["O", "1a", 0.1858, 0.4721, 0.5815], ["O", "1a", 0.2167, 0.1076, 0.6906], ["O", "1a", 0.2324, 0.1551, 0.9129], ["O", "1a", 0.4445, 0.6447, 0.8031], ["O", "1a", 0.4839, 0.8052, 0.0295], ["O", "1a", 0.5164, 0.0378, 0.1381], ["O", "1a", 0.5402, 0.5542, 0.1903], ["O", "1a", 0.5434, 0.2004, 0.3057], ["O", "1a", 0.5893, 0.1205, 0.7991], ["O", "1a", 0.6265, 0.2902, 0.925], ["O", "1a", 0.6256, 0.8415, 0.4226], ["O", "1a", 0.6985, 0.5753, 0.6103], ["O", "1a", 0.7523, 0.239, 0.4221], ["O", "1a", 0.8009, 0.0872, 0.6374], ["O", "1a", 0.8986, 0.3212, 0.0817], ["O", "1a", 0.9287, 0.6892, 0.2947]], "relaxed_in": "r²SCAN", "starting_structure": "a guess, made by putting other elements into another crystal's structure, and relaxing or resizing it with learned potentials", "slab": {"atoms": 152, "thickness_A": 20.4, "surface_cell": {"a": 5.97, "b": 19.3, "gamma": 89.3}}}, "ground_state": {"method": "r²SCAN", "program": "dft", "energy_above_hull_meV_per_atom": 0, "magnetic_order": "none"}, "notes_on_the_results": {"notes": ["As cut, the slab has an electric field inside, from a polar cut or from charge that passes between its sides, and it wasn't relaxed. Another termination of this face needn't have one. Such a field tilts a slab's levels, and makes its energy depend on its thickness. So its figures are unreliable, and none is given as a value."], "on_the_method": {"known_error": "None applies, since it gives no value."}}, "run_times": {"this_property": ["The learned potential PET-OMat, first guess at the structure, which DFT may not use (38 atoms): 19 s on 4 vCPUs (AMD EPYC).", "The learned potential PET-OMat, screening and relaxations of candidate slabs, 7 runs: from 2.2 min (at most 128 atoms, 1 face) to 11 min (at most 128 atoms, 16 faces) on 16 vCPUs, summing to 37 min.", "r²SCAN single point, 32 runs: from 14 s (38 atoms, 40 k-points) to 8.6 min (38 atoms, 480 k-points) on 16 vCPUs, summing to 1.8 h.", "r²SCAN single point, 2 runs (190 atoms, 30 k-points, cell with vacuum): 12 to 14 min each on 32 vCPUs (Intel Xeon).", "r²SCAN single point with band energies, 2 runs (38 atoms, 16 k-points, bands at 1 k-point): 7 to 19 s each on 16 vCPUs.", "HSE06 single point with band energies (38 atoms, 16 k-points, bands at 3 k-points): 2.5 min on 32 vCPUs (Intel Xeon).", "Together these used 54 vCPU-hours.", "These runs were for 11 cuts of its faces together."]}}